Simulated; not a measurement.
{"subject": "a clean grain boundary", "material": "WC (WC type)", "boundary": "(20-21) twin boundary", "method": "Plane-wave PAW DFT in our DFT code, at 0 K, without vibrations or spin–orbit coupling. The cell is a periodic bicrystal of 44 atoms, with two equivalent boundaries about 13 Å apart. r²SCAN relaxed its atoms (to 0.01 eV/Å, from a shaken start in place of the program's test for saddles) and its third vector, with the other two held at r²SCAN's bulk lattice. The boundary's energy is the bicrystal's excess over the perfect crystal, on the same k-points in the plane. The work of separation is the energy to part one boundary into two faces in the same repeat, so it has no plastic work and no larger reconstruction. The faces are as the cut leaves them, and may keep part of the boundary. r²SCAN relaxed the faces on a coarser mesh, and their energy is on the bicrystal's. The values in PBEsol and RPBE are single points on r²SCAN's structures, scaled evenly to each method's own bulk volume. The bicrystal's mesh has 192 k-points, a Gaussian smearing of 0.15 eV is extrapolated to none, and the smooth cutoff's middle is 450 eV in r²SCAN, 450 eV in PBEsol and 450 eV in RPBE. The search for lower electronic states was on for these energies.", "search": "Potentials only proposed the structures. 573 trials, many with annealing, varied the grains' slide and the boundary's number of atoms, in repeats of up to 3 coincidence cells, at the crystal's own composition. Most ran on the learned potential NEP89, and the learned potential PET-MAD ranked the best. The first two searches, which were independent, ended on the same energy. r²SCAN relaxed 3 candidates, and this is the lowest that ended soundly, or the simplest within 0.003 J/m² plus 0.7% of it. The cut is the weakest that the potential found among 30 flat and wavy ones.", "lab_check": "Our energies of conducting compounds' boundaries have no lab check, as we found no usable measurement.", "our_tests": "These are of samples from all our crystals. Of 62 boundaries searched again, about three times as long and from other seeds, 4 fell by 3 to 5% in energy and no other by over 1%. In 30, grains 1.7 times as thick changed the energy by 1.3% on average (at most 6.5%), and the excess volume by 0.03 Å (10% of its mean). Relaxing 13 again, with no symmetry and the program's own tolerances and test for saddles, left 12 within 0.5%, while one grain of the other transformed. On six, VASP's r²SCAN was within 3% of our DFT code's in the work of separation, and in the energy within 4%, or 0.003 J/m² for a twin of 0.02.", "doubts": ["Its work of separation is an upper bound, as a larger repeat or a further search may find a weaker cut."], "geometry": {"relation": "The upper grain is the lower one turned by 180° about the boundary's normal.", "disorientation_deg": 48, "lower_grain's_directions": {"x": "[1-210]", "y": "[10-1-4]"}, "r²SCAN_lattice_constants_A": [2.913, 2.913, 2.836], "in_series": ["twins by 180° on planes through [1-210], at 132° (twice the plane's angle to (0001))", "twins by 180° about the boundary's normal"]}, "boundary_energy_J_m2": {"r²SCAN": 2.757, "PBEsol": 2.622, "RPBE": 2.501}, "work_of_separation_J_m2": {"r²SCAN": 5.1, "PBEsol": 5.52, "RPBE": 4.33}, "agreement": "The methods agree on the sign of the boundary's energy, and span 9% of r²SCAN's value. The methods agree on the sign of the work of separation, and span 23% of r²SCAN's value.", "r²SCAN_plain_faces": {"about": "r²SCAN relaxed the perfect crystal's slab, 14 Å thick or more and in its smallest repeat, at the flat cut on this plane that the potential found weakest. Where the grains' planes differ, it's the mean of their two slabs. The work to those faces is the work of that cleaving less the boundary's energy.", "work_of_cleaving_the_perfect_crystal_J_m2": 7.84, "work_of_separation_to_those_faces_J_m2": 5.08}, "r²SCAN_form": {"about": "A bond joins unlike atoms within 2.75 Å, so any between like atoms go uncounted. An atom is disturbed if its nearest shells, of twelve or more atoms, lie, as a root mean square, over a tenth of the shortest bond from their places in either grain. A hole's radius is the distance from its middle to the nearest nucleus. Counts are for one boundary.", "excess_volume_A3_per_A2": -0.01, "repeat_in_coincidence_cells": 1, "repeat's_area_A2": 18.1, "the_boundary's_plane_is": "no mirror or glide plane", "disturbed_atoms_per_nm2": 44.3, "net_bonds_missing_per_nm2": 11.1, "bonds_cut_in_separation_per_nm2": 16.6, "shortest_distances_A": {"bicrystal": {"C–C": 1.47, "C–W": 2.12, "W–W": 2.76}, "bulk": {"C–C": 2.84, "C–W": 2.2, "W–W": 2.84}}, "roomiest_hole's_radius_A": {"bicrystal": 1.9, "bulk": 1.82}}, "r²SCAN_sites": {"about": "The 8 most disturbed of the boundary's unlike sites, and then the bulk's.", "columns": ["element", "height_over_the_boundary_A", "in_each_repeat", "bonds", "shortest_bond_A", "mean_bond_A", "voronoi_volume_A3", "bader_charge_e"], "rows": [["W", 0.42, 1, 6, 2.15, 2.27, 10.8, 1.22], ["C", 0.61, 1, 4, 2.15, 2.19, 9.5, -0.98], ["C", -0.47, 1, 5, 2.17, 2.24, 9.2, -1.04], ["W", -0.81, 1, 4, 2.12, 2.16, 11.6, 1.08], ["C", -1.56, 1, 7, 2.19, 2.3, 10.5, -1.51], ["W", 1.6, 1, 6, 2.19, 2.23, 11.0, 1.3], ["W", -1.9, 1, 6, 2.16, 2.21, 10.4, 1.47], ["C", 1.76, 1, 6, 2.19, 2.2, 10.2, -1.49], ["W", "bulk", null, 6, 2.2, 2.2, 10.4, 1.49], ["C", "bulk", null, 6, 2.2, 2.2, 10.4, -1.49]]}, "r²SCAN_other_forms": [{"repeat_in_coincidence_cells": 1, "boundary_energy_J_m2": 3.336, "excess_volume_A3_per_A2": 0.29}, {"repeat_in_coincidence_cells": 1, "boundary_energy_J_m2": 3.761, "excess_volume_A3_per_A2": 0.34}], "r²SCAN_structure": {"about": "The relaxed bicrystal, in Cartesian Å. One boundary lies at z = 12.67, and the other at about 0.", "cell": [[2.913, 0.0, 0.0], [-1.456, 6.207, 0.0], [0.0, 0.0, 25.34]], "atoms": ["W 1.46 4.65 0.42", "C 1.46 0.01 0.61", "W 1.46 2.08 1.60", "C 0.00 3.71 1.76", "W 0.00 5.70 2.72", "C 0.00 1.12 2.93", "W 0.00 3.11 3.88", "C 1.46 4.75 4.07", "W 0.00 0.51 5.04", "C 1.46 2.15 5.23", "W 1.46 4.13 6.19", "C 0.00 5.77 6.38", "W 1.46 1.54 7.34", "C 0.00 3.17 7.54", "W 0.00 5.16 8.48", "C 0.00 0.59 8.70", "W 0.00 2.56 9.64", "C 1.46 4.19 9.81", "W 1.46 6.18 10.77", "C 1.46 1.58 11.11", "W 1.46 3.64 11.86", "C 0.00 5.21 12.20", "W 0.00 1.56 13.09", "C 0.00 6.20 13.28", "W 0.00 4.13 14.27", "C 1.46 2.50 14.43", "W 1.46 0.51 15.39", "C 1.46 5.09 15.60", "W 1.46 3.10 16.55", "C 0.00 1.46 16.74", "W 1.46 5.69 17.71", "C 0.00 4.06 17.90", "W 0.00 2.08 18.86", "C 1.46 0.44 19.05", "W 0.00 4.67 20.01", "C 1.46 3.04 20.21", "W 1.46 1.05 21.15", "C 1.46 5.62 21.37", "W 1.46 3.65 22.31", "C 0.00 2.02 22.48", "W 0.00 0.03 23.44", "C 0.00 4.63 23.78", "W 0.00 2.57 24.52", "C 1.46 0.99 24.87"]}, "run_times": ["search for the boundary's low forms, on the learned potential NEP89 (in LAMMPS) and the learned potential PET-MAD, 2 runs: 354 to 383 s each on 16 vCPUs (AMD EPYC).", "r²SCAN relaxation of the bulk, in our DFT code (2 atoms): 23 s on 16 vCPUs (AMD EPYC).", "r²SCAN relaxation of one form of the boundary, with single points of it and of the perfect crystal, in our DFT code, 3 runs (22 atoms): 241 to 293 s each on 16 vCPUs (AMD EPYC 9755).", "r²SCAN single points of the bicrystal and the perfect crystal, in our DFT code, 3 runs (22 atoms): 483 to 1,129 s each on 16 vCPUs (AMD EPYC, AMD EPYC 9755, Intel Xeon).", "search for the weakest cut, on the learned potential PET-MAD (44 atoms): 30 s on 16 vCPUs (Intel Xeon).", "r²SCAN relaxation and single point of the cleaved cell, in our DFT code, 2 runs (26 to 44 atoms): 630 to 979 s each on 16 vCPUs (Intel Xeon).", "PBEsol relaxation of the bulk, in our DFT code (2 atoms): 26 s on 16 vCPUs (AMD EPYC).", "PBEsol single points of the bicrystal and the perfect crystal, in our DFT code (22 atoms): 325 s on 16 vCPUs (Intel Xeon).", "PBEsol single point of the cleaved cell, in our DFT code (44 atoms): 166 s on 16 vCPUs (Intel Xeon).", "RPBE relaxation of the bulk, in our DFT code (2 atoms): 22 s on 16 vCPUs (AMD EPYC).", "RPBE single points of the bicrystal and the perfect crystal, in our DFT code (22 atoms): 470 s on 16 vCPUs (Intel Xeon).", "RPBE single point of the cleaved cell, in our DFT code (44 atoms): 723 s on 16 vCPUs (Intel Xeon).", "search for the perfect crystal's weakest flat cut, on the learned potential PET-MAD (26 atoms): 38 s on 8 vCPUs (AMD EPYC)."]}